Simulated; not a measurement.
{"material": "P6/mmm LaZn₅(0001) on P-3m1 CaZn₂P₂(0001)", "family": "metals on semiconductors and insulators", "design": {"substrate": "CaZn2P2", "film": "LaZn5", "fit": 1}, "method": "One abrupt interface between two stoichiometric slabs in vacuum, at 0 K, with the film strained to the substrate. Indices are on the axes of each space group's standard setting. Each crystal was relaxed beforehand in r²SCAN+rVV10 in VASP. The learned potential PET-MAD ranked its faces and endings, and with D3 chose the arrangement, and but for magnetic metals and some other magnets set the film's thinning and inner displacements and each slab's far face, which DFT holds as they are. r²SCAN+rVV10 in our DFT code (PAW, 480 eV, dipole correction) relaxed up to 6 Å on each side of the interface, and the same atoms of each slab alone, for up to three pairs of endings. The values are those of the pair with the highest work of separation less the cost of its two cuts, which is the potential's less what the bare slabs gain in DFT. Band edges are those of the unstrained bulk crystals in HSE06, plus any spin–orbit shift from r²SCAN in VASP, lined up by the atoms' potentials in each slab's middle, and followed to the interface along any field there.", "check_against_measurements": {"summary": "The barriers were compared with published measurements on 249 pairs, whatever face was measured and with a pair's two barriers related by its measured gap, and were 0.45 eV off for electrons and 0.53 for holes (root mean square), with the largest misses on wide gaps. Their differences between two substrates under one metal beat predicting none, though for electrons only narrowly without the gaps of over 5 eV, but those between two metals on one substrate didn't: they were 0.44 eV off against 0.38, though 70% of those measured at 0.2 eV or more had the right sign. The works were compared with those of 62 pairs, mostly from liquid drops on ceramics or glass and then raised by 28% (the median by which the solid metals' calculated surface energies exceed their liquids' measured surface tensions), and were 0.76 J/m² too high on average, most of all on nitrides, SiC and diamond, and their differences were worse than predicting none (1.04 against 0.54 J/m²). The dipole is unchecked. Where two metals' barriers were calculated to differ by 0.65 eV or more, the measured difference was typically a third of that, so a ranking of metals is the calculation's, and may not hold in real contacts. The 25 electron barriers that were calculated at 0.6 eV or less, with 1.5 eV or more for holes, were 0.5 eV too low on average. About a fifth of the library was added after this comparison: most of its magnets, ordered alloys and semimetals, every crystal of over 24 atoms, and those with Pr, Nd or a noble gas. Eleven electron barriers with those metals, seven of them Cr's, were then 0.77 eV off, or 0.43 without Cr on BN, which was 2.2 eV too low. Three more were stopped unfinished.", "properties": {"electron barrier": {"bar": "missed, with an error in a change of substrate of 0.63 eV, against a bar of 0.40 and 1.31 for predicting no change", "least_change_taken_as_resolved": "0.65 eV"}, "hole barrier": {"bar": "missed, with an error in a change of substrate of 0.80 eV, against a bar of 0.40 and 1.71 for predicting no change", "least_change_taken_as_resolved": "0.8 eV"}}, "failed": {"a barrier's change between two metals on one substrate": "an error of 0.44 eV, against a bar of 0.40 and 0.38 for predicting no change", "work of separation": "an error in a change of 1.04 J/m², against a bar of 0.45 and 0.54 for predicting no change"}}, "known_limit": "Against measurements of liquid metals on crystals with a gap, this method's works of separation did worse than predicting no change. They are those of ideal, clean faces, and can be many times the measured ones, above all on diamond, SiC and nitrides.", "warnings": ["Nothing tests how far the two crystals would react in time, or whether this interface could be grown. Other faces, endings or oxygen contents can give very different values."], "caution": "Some of these results are doubtful; see the notes after them.", "substrate": {"formula": "CaZn2P2", "space_group": "P-3m1", "lattice_lengths_A": [4.004, 4.004, 6.79], "face": "(0001)", "cells_in_the_ending": 1, "outer_planes_before_relaxing": "Zn, P at 0.7 Å, Ca at 2.5 Å", "on_the_relaxed_bare_face": "each element's outermost atom lies at a depth of 0.0 Å for Zn, 0.4 Å for P and 2.3 Å for Ca", "hse06_gap_eV": 1.5, "r2scan_rvv10_gap_without_spin_orbit_coupling_eV": 1.08, "spin_orbit_coupling_included": true, "bare_ionisation_energy_eV": 4.83, "bare_electron_affinity_eV": 3.34}, "film": {"formula": "LaZn5", "space_group": "P6/mmm", "lattice_lengths_A": [5.41, 5.41, 4.183], "face": "(0001)", "cells_in_the_ending": 1, "outer_planes_before_relaxing": "Zn₃, LaZn₂ at 2.1 Å", "on_the_relaxed_bare_face": "each element's outermost atom lies at a depth of 0.0 Å for Zn and 2.2 Å for La", "note": "The lattice lengths are the unstrained crystal's, and the bare levels the strained film's.", "bare_work_function_eV": 4.81}, "fit": "4 cells of LaZn₅(0001) on 7 of CaZn₂P₂(0001), with [2-1-10] along [5-4-10], in 97.2 Å² and 212 atoms; the film is strained by −2.1% and −2.1% in the plane and +1.9% along its normal", "values": {"electron_barrier_eV": 0.91, "hole_barrier_eV": 0.59, "work_of_separation_J_per_m2": 1.23, "shortest_distance_across_A": 2.46, "interface_dipole_eV": 0.57}, "standard_errors": {}, "definitions": {"electron_barrier_eV": "The substrate's conduction edge less the Fermi level.", "hole_barrier_eV": "The Fermi level less the substrate's valence edge.", "work_of_separation_J_per_m2": "The energy to part the interface into two relaxed slabs, with the film still strained.", "shortest_distance_across_A": "The shortest distance between an atom of the substrate and one of the film.", "interface_dipole_eV": "How far joining raises the film's levels against the substrate's, from where a common vacuum level puts them."}, "search": ["the learned potential PET-MAD, with D3's dispersion, relaxed 32 placings of 2 pairs of endings, and has a work of separation of 1.35 J/m² for this one", "CaZn₂P₂ ends, before relaxing and in one cell of its face, in Zn, P at 0.7 Å, Ca at 2.5 Å", "LaZn₅ ends, before relaxing and in one cell of its face, in Zn₃, LaZn₂ at 2.1 Å"], "other_endings": ["in the same DFT with LaZn₅ ending in LaZn₂, Zn₃ at 2.1 Å, which ranks 0.06 J/m² behind: electron barrier 0.91 eV, hole barrier 0.59 eV, dipole −0.50 eV and work of separation 1.16 J/m², with a bare work function of 3.75 eV for LaZn₅ and Zn–Zn nearest across (its joined cell's furthest atom, of Zn, moved 0.69 Å)"], "bonding": "shortest distance across 2.46 Å (Zn–Zn, the film's atom first); contacts within 1.17 times their covalent radii and 0.7 Å of both atoms' shortest: Zn–Zn 19.6 per nm² at 2.46–2.83 Å, Zn–P 7.2 per nm² at 2.51–2.64 Å, La–Zn 1.0 per nm² at 3.02 Å", "structure": {"cell_A": [[-2.002, 10.402, 0.0], [-8.007, -6.935, 0.0], [0.0, 0.0, 51.2]], "symbols": "Zn P Ca P Zn Zn P Ca P Zn Zn P Ca P Zn Zn P Ca P Zn Zn P Ca P Zn Zn P Ca P Zn Zn P Ca P Zn Zn P Ca P Zn Zn P Ca P Zn Zn P Ca P Zn Zn P Ca P Zn Zn P Ca P Zn Zn P Ca P Zn Zn P Ca P Zn Zn P Ca P Zn Zn P Ca P Zn Zn P Ca P Zn Zn P Ca P Zn Zn P Ca P Zn Zn P Ca P Zn Zn P Ca P Zn Zn P Ca P Zn Zn P Ca P Zn Zn P Ca P Zn Zn P Ca P Zn Zn P Ca P Zn Zn P Ca P Zn Zn P Ca P Zn La Zn Zn Zn Zn Zn La Zn Zn Zn Zn Zn La Zn Zn Zn Zn Zn La Zn Zn Zn Zn Zn La Zn Zn Zn Zn Zn La Zn Zn Zn Zn Zn La Zn Zn Zn Zn Zn La Zn Zn Zn Zn Zn La Zn Zn Zn Zn Zn La Zn Zn Zn Zn Zn La Zn Zn Zn Zn Zn La Zn Zn Zn Zn Zn", "substrate_atoms": 140, "positions_from_the_learned_potential_A": [[-4.01, -2.31, 6.82], [-6.01, -1.16, 7.18], [-6.01, -3.47, 9.09], [-4.0, -2.31, 10.86], [-6.01, -1.16, 11.56], [-4.0, -2.31, 13.37], [-6.01, -1.16, 14.07], [-6.01, -3.47, 15.86], [-4.0, -2.31, 17.64], [-6.01, -1.16, 18.35], [-4.0, -2.31, 20.16], [-6.01, -1.16, 20.86], [-6.01, -3.47, 22.65], [-4.0, -2.31, 24.44], [-6.01, -1.16, 25.14], [-4.0, -2.31, 26.95], [-6.0, -1.17, 27.66], [-6.02, -3.48, 29.55], [-3.95, -2.37, 31.22], [-5.68, -1.01, 32.11], [-6.01, 1.16, 6.82], [-8.01, 2.31, 7.18], [-8.01, -0.0, 9.09], [-6.01, 1.16, 10.86], [-8.01, 2.31, 11.56], [-6.01, 1.16, 13.37], [-8.01, 2.31, 14.07], [-8.01, -0.0, 15.86], [-6.01, 1.16, 17.64], [-8.01, 2.31, 18.35], [-6.01, 1.16, 20.16], [-8.01, 2.31, 20.86], [-8.01, -0.0, 22.65], [-6.01, 1.16, 24.44], [-8.01, 2.31, 25.14], [-6.01, 1.16, 26.95], [-8.0, 2.31, 27.63], [-7.92, 0.02, 29.43], [-6.05, 1.22, 31.43], [-1.85, 8.25, 33.02], [-2.0, 1.16, 6.82], [-4.01, 2.31, 7.18], [-4.0, -0.0, 9.09], [-2.0, 1.16, 10.86], [-4.0, 2.31, 11.56], [-2.0, 1.16, 13.37], [-4.0, 2.31, 14.07], [-4.0, -0.0, 15.86], [-2.0, 1.16, 17.64], [-4.0, 2.31, 18.35], [-2.0, 1.16, 20.16], [-4.0, 2.31, 20.86], [-4.0, -0.0, 22.65], [-2.0, 1.16, 24.44], [-4.0, 2.31, 25.14], [-2.0, 1.16, 26.95], [-4.01, 2.31, 27.67], [-4.02, -0.01, 29.44], [-1.94, 1.17, 31.19], [-3.95, 2.29, 31.65], [-4.01, 4.62, 6.82], [-6.01, 5.78, 7.18], [-6.01, 3.47, 9.09], [-4.0, 4.62, 10.86], [-6.01, 5.78, 11.56], [-4.0, 4.62, 13.37], [-6.01, 5.78, 14.07], [-6.01, 3.47, 15.86], [-4.0, 4.62, 17.64], [-6.01, 5.78, 18.35], [-4.0, 4.62, 20.16], [-6.01, 5.78, 20.86], [-6.01, 3.47, 22.65], [-4.0, 4.62, 24.44], [-6.01, 5.78, 25.14], [-4.0, 4.62, 26.95], [-6.04, 5.76, 27.65], [-6.08, 3.46, 29.51], [-4.0, 4.59, 31.16], [-5.91, 5.62, 32.22], [-8.01, 4.62, 6.82], [-8.01, -4.62, 7.18], [-0.0, -0.0, 9.09], [-8.01, 4.62, 10.86], [-8.01, -4.62, 11.56], [-8.01, 4.62, 13.37], [-8.01, -4.62, 14.07], [0.0, 0.0, 15.86], [-8.01, 4.62, 17.64], [-8.01, -4.62, 18.35], [-8.01, 4.62, 20.16], [-8.01, -4.62, 20.86], [0.0, 0.0, 22.65], [-8.01, 4.62, 24.44], [-8.01, -4.62, 25.14], [-8.01, 4.62, 26.95], [-8.0, -4.61, 27.66], [-9.93, 3.53, 29.41], [-8.01, 4.62, 31.5], [-8.18, -4.48, 32.2], [-8.01, -2.31, 6.82], [-2.0, 5.78, 7.18], [-2.0, 3.47, 9.09], [-8.01, -2.31, 10.86], [-2.0, 5.78, 11.56], [-8.01, -2.31, 13.37], [-2.0, 5.78, 14.07], [-2.0, 3.47, 15.86], [-8.01, -2.31, 17.64], [-2.0, 5.78, 18.35], [-8.01, -2.31, 20.16], [-2.0, 5.78, 20.86], [-2.0, 3.47, 22.65], [-8.01, -2.31, 24.44], [-2.0, 5.78, 25.14], [-8.01, -2.31, 26.95], [-1.99, 5.77, 27.63], [-1.96, 3.48, 29.4], [-7.98, -2.22, 31.39], [-2.07, 5.89, 31.56], [-2.0, 8.09, 6.82], [-2.0, -1.16, 7.18], [-4.0, 6.93, 9.09], [-2.0, 8.09, 10.86], [-2.0, -1.16, 11.56], [-2.0, 8.09, 13.37], [-2.0, -1.16, 14.07], [-4.0, 6.93, 15.86], [-2.0, 8.09, 17.64], [-2.0, -1.16, 18.35], [-2.0, 8.09, 20.16], [-2.0, -1.16, 20.86], [-4.0, 6.93, 22.65], [-2.0, 8.09, 24.44], [-2.0, -1.16, 25.14], [-2.0, 8.09, 26.95], [-2.0, -1.15, 27.63], [-4.08, 6.88, 29.3], [-2.04, 8.08, 30.73], [-1.92, -1.2, 31.54], [-0.84, 3.06, 44.38], [-7.84, -0.99, 44.36], [-5.84, -3.3, 44.35], [-1.34, 5.65, 42.23], [-7.35, 0.46, 42.23], [-6.85, -2.15, 42.23], [-0.84, 3.05, 40.09], [-7.84, -0.99, 40.09], [-5.85, -3.31, 40.09], [-1.34, 5.63, 37.99], [-7.32, 0.44, 37.95], [-6.85, -2.16, 37.98], [-0.82, 3.01, 35.82], [-7.85, -1.04, 35.9], [-5.85, -3.31, 35.87], [-1.37, 5.71, 33.94], [-7.38, 0.5, 33.7], [-7.0, -2.23, 33.78], [-1.84, 8.26, 44.38], [-8.84, 4.21, 44.36], [-6.84, 1.9, 44.35], [-0.34, 0.45, 42.23], [-6.35, -4.75, 42.23], [-7.85, 3.05, 42.23], [-1.84, 8.25, 40.09], [-8.84, 4.21, 40.09], [-6.85, 1.9, 40.09], [-0.32, 0.48, 37.97], [-6.34, -4.75, 37.98], [-7.8, 3.07, 37.97], [-1.8, 8.27, 35.96], [-8.74, 4.19, 35.88], [-6.81, 1.95, 35.82], [-0.34, 0.37, 33.88], [-6.28, -4.77, 33.79], [-7.9, 3.04, 33.46], [-4.84, -0.41, 44.38], [-3.84, 2.48, 44.36], [-1.83, 0.17, 44.35], [-5.34, 2.18, 42.23], [-3.35, 3.92, 42.23], [-2.84, 1.32, 42.23], [-4.84, -0.41, 40.09], [-3.84, 2.47, 40.09], [-1.84, 0.16, 40.09], [-5.35, 2.18, 37.96], [-3.36, 3.91, 37.98], [-2.86, 1.33, 37.99], [-4.88, -0.42, 35.82], [-3.85, 2.48, 35.84], [-1.89, 0.2, 35.97], [-5.39, 2.22, 33.74], [-3.36, 3.96, 33.65], [-2.81, 1.26, 33.71], [-5.84, 4.79, 44.38], [-4.84, 7.68, 44.36], [-2.84, 5.37, 44.35], [-4.34, -3.02, 42.23], [-2.35, -1.28, 42.23], [-3.85, 6.52, 42.23], [-5.84, 4.79, 40.09], [-4.84, 7.67, 40.09], [-2.84, 5.36, 40.09], [-4.36, -3.01, 37.99], [-2.36, -1.27, 38.01], [-3.85, 6.52, 37.99], [-5.84, 4.83, 35.8], [-4.88, 7.7, 35.96], [-2.87, 5.3, 35.94], [-4.37, -2.84, 33.72], [-2.31, -1.29, 34.02], [-3.84, 6.56, 33.86]], "relaxed_positions_A": [[-4.01, -2.31, 6.82], [-6.01, -1.16, 7.18], [-6.01, -3.47, 9.09], [-4.0, -2.31, 10.86], [-6.01, -1.16, 11.56], [-4.0, -2.31, 13.37], [-6.01, -1.16, 14.07], [-6.01, -3.47, 15.86], [-4.0, -2.31, 17.64], [-6.01, -1.16, 18.35], [-4.0, -2.31, 20.16], [-6.01, -1.16, 20.86], [-6.01, -3.47, 22.65], [-4.0, -2.31, 24.44], [-6.01, -1.16, 25.14], [-4.0, -2.31, 26.95], [-6.0, -1.17, 27.66], [-6.02, -3.49, 29.54], [-3.97, -2.39, 31.2], [-5.72, -1.03, 32.08], [-6.01, 1.16, 6.82], [-8.01, 2.31, 7.18], [-8.01, -0.0, 9.09], [-6.01, 1.16, 10.86], [-8.01, 2.31, 11.56], [-6.01, 1.16, 13.37], [-8.01, 2.31, 14.07], [-8.01, 0.0, 15.86], [-6.01, 1.16, 17.64], [-8.01, 2.31, 18.35], [-6.01, 1.16, 20.16], [-8.01, 2.31, 20.86], [-8.01, 0.0, 22.65], [-6.01, 1.16, 24.44], [-8.01, 2.31, 25.14], [-6.01, 1.16, 26.95], [-8.0, 2.31, 27.63], [-7.93, 0.01, 29.42], [-6.05, 1.22, 31.47], [-1.87, 8.25, 33.06], [-2.0, 1.16, 6.82], [-4.01, 2.31, 7.18], [-4.0, -0.0, 9.09], [-2.0, 1.16, 10.86], [-4.0, 2.31, 11.56], [-2.0, 1.16, 13.37], [-4.0, 2.31, 14.07], [-4.0, 0.0, 15.86], [-2.0, 1.16, 17.64], [-4.0, 2.31, 18.35], [-2.0, 1.16, 20.16], [-4.0, 2.31, 20.86], [-4.0, 0.0, 22.65], [-2.0, 1.16, 24.44], [-4.0, 2.31, 25.14], [-2.0, 1.16, 26.95], [-4.01, 2.31, 27.67], [-4.02, -0.02, 29.43], [-1.96, 1.14, 31.25], [-3.96, 2.28, 31.66], [-4.01, 4.62, 6.82], [-6.01, 5.78, 7.18], [-6.01, 3.47, 9.09], [-4.0, 4.62, 10.86], [-6.01, 5.78, 11.56], [-4.0, 4.62, 13.37], [-6.01, 5.78, 14.07], [-6.01, 3.47, 15.86], [-4.0, 4.62, 17.64], [-6.01, 5.78, 18.35], [-4.0, 4.62, 20.16], [-6.01, 5.78, 20.86], [-6.01, 3.47, 22.65], [-4.0, 4.62, 24.44], [-6.01, 5.78, 25.14], [-4.0, 4.62, 26.95], [-6.04, 5.76, 27.65], [-6.08, 3.46, 29.5], [-4.0, 4.58, 31.14], [-5.91, 5.63, 32.2], [-8.01, 4.62, 6.82], [-8.01, -4.62, 7.18], [-0.0, -0.0, 9.09], [-8.01, 4.62, 10.86], [-8.01, -4.62, 11.56], [-8.01, 4.62, 13.37], [-8.01, -4.62, 14.07], [0.0, 0.0, 15.86], [-8.01, 4.62, 17.64], [-8.01, -4.62, 18.35], [-8.01, 4.62, 20.16], [-8.01, -4.62, 20.86], [0.0, 0.0, 22.65], [-8.01, 4.62, 24.44], [-8.01, -4.62, 25.14], [-8.01, 4.62, 26.95], [-8.0, -4.61, 27.66], [-9.95, 3.52, 29.41], [-8.01, 4.61, 31.51], [-8.15, -4.49, 32.18], [-8.01, -2.31, 6.82], [-2.0, 5.78, 7.18], [-2.0, 3.47, 9.09], [-8.01, -2.31, 10.86], [-2.0, 5.78, 11.56], [-8.01, -2.31, 13.37], [-2.0, 5.78, 14.07], [-2.0, 3.47, 15.86], [-8.01, -2.31, 17.64], [-2.0, 5.78, 18.35], [-8.01, -2.31, 20.16], [-2.0, 5.78, 20.86], [-2.0, 3.47, 22.65], [-8.01, -2.31, 24.44], [-2.0, 5.78, 25.14], [-8.01, -2.31, 26.95], [-1.99, 5.77, 27.63], [-1.96, 3.46, 29.41], [-7.99, -2.22, 31.38], [-2.09, 5.88, 31.59], [-2.0, 8.09, 6.82], [-2.0, -1.16, 7.18], [-4.0, 6.93, 9.09], [-2.0, 8.09, 10.86], [-2.0, -1.16, 11.56], [-2.0, 8.09, 13.37], [-2.0, -1.16, 14.07], [-4.0, 6.93, 15.86], [-2.0, 8.09, 17.64], [-2.0, -1.16, 18.35], [-2.0, 8.09, 20.16], [-2.0, -1.16, 20.86], [-4.0, 6.93, 22.65], [-2.0, 8.09, 24.44], [-2.0, -1.16, 25.14], [-2.0, 8.09, 26.95], [-2.0, -1.15, 27.63], [-4.06, 6.88, 29.31], [-2.03, 8.08, 30.76], [-1.94, -1.24, 31.55], [-0.83, 3.07, 44.44], [-7.84, -0.98, 44.43], [-5.83, -3.29, 44.42], [-1.33, 5.66, 42.29], [-7.35, 0.47, 42.3], [-6.84, -2.14, 42.3], [-0.83, 3.06, 40.15], [-7.84, -0.98, 40.16], [-5.84, -3.29, 40.16], [-1.33, 5.67, 38.05], [-7.32, 0.47, 38.01], [-6.86, -2.14, 38.03], [-0.82, 3.01, 35.9], [-7.86, -1.03, 35.9], [-5.87, -3.3, 35.89], [-1.41, 5.72, 33.96], [-7.39, 0.5, 33.72], [-7.03, -2.26, 33.78], [-1.83, 8.27, 44.44], [-8.84, 4.22, 44.43], [-6.83, 1.91, 44.42], [-0.33, 0.46, 42.29], [-6.34, -4.73, 42.3], [-7.84, 3.07, 42.3], [-1.83, 8.27, 40.15], [-8.84, 4.22, 40.16], [-6.84, 1.91, 40.16], [-0.32, 0.49, 38.04], [-6.32, -4.75, 38.03], [-7.81, 3.08, 38.02], [-1.78, 8.3, 36.09], [-8.73, 4.22, 35.9], [-6.79, 1.95, 35.84], [-0.32, 0.41, 33.92], [-6.24, -4.76, 33.8], [-7.91, 3.04, 33.47], [-4.83, -0.4, 44.44], [-3.83, 2.49, 44.43], [-1.83, 0.18, 44.42], [-5.34, 2.2, 42.29], [-3.34, 3.93, 42.3], [-2.84, 1.33, 42.3], [-4.84, -0.4, 40.15], [-3.83, 2.48, 40.16], [-1.84, 0.17, 40.16], [-5.34, 2.17, 38.03], [-3.35, 3.93, 38.04], [-2.84, 1.34, 38.04], [-4.87, -0.43, 35.9], [-3.87, 2.51, 35.89], [-1.88, 0.18, 35.99], [-5.36, 2.17, 33.78], [-3.47, 4.01, 33.65], [-2.78, 1.32, 33.75], [-5.83, 4.8, 44.44], [-4.83, 7.69, 44.43], [-2.83, 5.38, 44.42], [-4.34, -3.01, 42.29], [-2.34, -1.27, 42.3], [-3.84, 6.53, 42.3], [-5.84, 4.8, 40.15], [-4.83, 7.69, 40.16], [-2.84, 5.37, 40.16], [-4.35, -2.99, 38.03], [-2.34, -1.27, 38.08], [-3.83, 6.53, 38.07], [-5.83, 4.87, 35.88], [-4.83, 7.71, 35.99], [-2.86, 5.34, 35.98], [-4.38, -2.77, 33.7], [-2.29, -1.27, 34.02], [-3.84, 6.58, 33.88]], "largest_force_eV_per_A": 0.029}, "notes_on_the_results": {"warnings": ["The joined cell has rearranged, moving an atom of Zn in CaZn₂P₂ by 2.4 Å, and another search could end elsewhere.", "The crystals have begun to react or mix, and the values include that. These atoms have lost at least half of their shortest bonds to their own crystal, and are bonded to the other: 1 Zn of CaZn₂P₂ (from P to Zn)."]}, "run_times": ["structure search with the learned potential PET-MAD and D3 (212 atoms): 345 s on 16 vCPUs (AMD EPYC).", "r²SCAN+rVV10 potentials and edges of a bulk crystal in our DFT code (5 atoms): 6 s on 16 vCPUs (AMD EPYC).", "HSE06 band edges of a bulk crystal in our DFT code (5 atoms): 8 s on 16 vCPUs (AMD EPYC).", "r²SCAN+rVV10 relaxation of a slab in our DFT code, 5 runs (72 to 212 atoms): 28 to 637 s each on 16 vCPUs (AMD EPYC).", "r²SCAN+rVV10 single point of a slab in our DFT code, 2 runs (212 atoms): 384 to 485 s each on 60 vCPUs (Intel Xeon).", "r²SCAN+rVV10 single point of a slab in our DFT code, 3 runs (72 to 140 atoms): 34 to 306 s each on 16 vCPUs (AMD EPYC)."]}